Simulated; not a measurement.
{"series": "Adsorption of GaMe3 on layered materials", "what_changes": "the material", "about": "These values are gathered from the members' own records, and the series may have further members that aren't given here. A pair of members is compared in the methods that have both. The methods disagree on it if two put it in opposite orders, each by more than any stated margin, and it's otherwise too close to tell if one is within that margin. Signs are counted likewise. A percentage is null where the mean size is within the margin. Agreement between methods doesn't show that they're right.", "quantities": [{"quantity": "adsorption energy, in eV", "methods_and_checks": ["Plane-wave PAW DFT, with one adsorbate in a periodic slab's cell. A learned potential proposed the poses, r²SCAN+rVV10 relaxed the best, and the other functionals took its lowest structure, which they relaxed again on metals and left as it was elsewhere, so another form may be lower in them. Each value is for the lowest structure found in which the adsorbate stays whole, counted from the clean slab and the free adsorbate, and is negative for binding. A member that reacted in every start, or in effect in its lowest structure, is missing. Reactions weren't searched for and no barrier was calculated, so a member with no remark on a lower product may be only metastable too. Members can also differ in their cell, as each one's coverage shows, and unlike surfaces in their slab's thickness and in how fully they're ended."], "members": [{"member": "a free sheet of graphene", "note": "0.8 per nm²; no bond to the surface; its class is unchecked against measurements", "r²SCAN+rVV10": -0.5, "rev-vdW-DF2": -0.47, "RPBE-D3": -0.48}, {"member": "graphite(0001)", "note": "0.8 per nm²; no bond to the surface; its class is unchecked against measurements", "r²SCAN+rVV10": -0.56, "rev-vdW-DF2": -0.51, "RPBE-D3": -0.52}, {"member": "a free monolayer of h-BN", "note": "0.7 per nm²; no bond to the surface; its class is unchecked against measurements", "r²SCAN+rVV10": -0.53, "rev-vdW-DF2": -0.47, "RPBE-D3": -0.44, "HSE06-D3": -0.53, "ωB97M-V": -0.6}, {"member": "a free monolayer of MoS₂", "note": "0.7 per nm²; no bond to the surface; its class is unchecked against measurements", "r²SCAN+rVV10": -0.49, "rev-vdW-DF2": -0.47, "RPBE-D3": -0.54, "HSE06-D3": -0.72, "ωB97M-V": -0.57}, {"member": "a free monolayer of MoSe₂", "note": "0.7 per nm²; Ga partly bonded to the surface's Se at 3.10 Å; its class is unchecked against measurements", "r²SCAN+rVV10": -0.5, "rev-vdW-DF2": -0.45, "RPBE-D3": -0.57, "HSE06-D3": -0.75, "ωB97M-V": -0.58}, {"member": "a free monolayer of WS₂", "note": "0.7 per nm²; no bond to the surface; its class is unchecked against measurements", "r²SCAN+rVV10": -0.49, "rev-vdW-DF2": -0.46, "RPBE-D3": -0.56, "HSE06-D3": -0.75, "ωB97M-V": -0.57}, {"member": "a free monolayer of WSe₂", "note": "0.7 per nm²; no bond to the surface; its class is unchecked against measurements", "r²SCAN+rVV10": -0.5, "rev-vdW-DF2": -0.45, "RPBE-D3": -0.59, "HSE06-D3": -0.78, "ωB97M-V": -0.58}], "agreement": {"margin": 0.05, "all methods": {"on_each_member's_sign": {"agree": 7, "disagree": 0}, "on_each_pair's_order": {"agree": 0, "disagree": 1, "too_close_to_tell": 20}}, "rev-vdW-DF2 against r²SCAN+rVV10": {"on_each_member's_sign": {"agree": 7, "disagree": 0}, "on_each_pair's_order": {"agree": 2, "disagree": 0, "too_close_to_tell": 19}, "mean_difference": 0.0414, "mean_absolute_difference_as_percent_of_the_mean_size": 8.1, "mean_absolute_difference_in_changes_between_members_as_percent_of_their_mean_size": null}, "RPBE-D3 against r²SCAN+rVV10": {"on_each_member's_sign": {"agree": 7, "disagree": 0}, "on_each_pair's_order": {"agree": 0, "disagree": 1, "too_close_to_tell": 20}, "mean_difference": -0.0186, "mean_absolute_difference_as_percent_of_the_mean_size": 12.0, "mean_absolute_difference_in_changes_between_members_as_percent_of_their_mean_size": null}, "HSE06-D3 against r²SCAN+rVV10": {"on_each_member's_sign": {"agree": 5, "disagree": 0}, "on_each_pair's_order": {"agree": 0, "disagree": 0, "too_close_to_tell": 10}, "mean_difference": -0.204, "mean_absolute_difference_as_percent_of_the_mean_size": 40.6, "mean_absolute_difference_in_changes_between_members_as_percent_of_their_mean_size": null}, "ωB97M-V against r²SCAN+rVV10": {"on_each_member's_sign": {"agree": 5, "disagree": 0}, "on_each_pair's_order": {"agree": 0, "disagree": 0, "too_close_to_tell": 10}, "mean_difference": -0.078, "mean_absolute_difference_as_percent_of_the_mean_size": 15.5, "mean_absolute_difference_in_changes_between_members_as_percent_of_their_mean_size": null}}}]}